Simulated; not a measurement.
{"series": "Sb in conducting borides, oxides and phosphides, on a non-metal's site", "what_changes": "the host", "about": "These values are gathered from the members' own records, and the series may have further members that aren't given here. A pair of members is compared in the methods that have both. The methods disagree on it if two put it in opposite orders, each by more than any stated margin, and it's otherwise too close to tell if one is within that margin. Signs are counted likewise. A percentage is null where the mean size is within the margin. Agreement between methods doesn't show that they're right.", "quantities": [{"quantity": "the solution energy from the guest's element, with the replaced atom going to its own pure element, in eV", "methods_and_checks": [{"for": ["TiB₂ (B site)", "ZrB₂ (B site)", "NbB₂ (B site)", "MoP (P site)", "HfB₂ (B site)", "TaB₂ (B site)", "IrO₂ (O site)"], "about": "Calculated in the DFT code at 0 K, at r²SCAN's structures, which began from a learned potential's search. The other methods are single points. These solution energies haven't been checked against measurements."}, {"for": ["RuO₂ (O site)"], "about": "The other methods are single points. These solution energies haven't been checked against measurements."}], "members": [{"member": "TiB₂ (B site)", "note": "Its own record lists a doubt.", "r²SCAN": 9.6, "PBEsol": 9.23, "RPBE": 9.23, "optB86b-vdW": 9.26}, {"member": "ZrB₂ (B site)", "note": "Its own record lists a doubt.", "r²SCAN": 7.57, "PBEsol": 7.35, "RPBE": 7.47, "optB86b-vdW": 7.44}, {"member": "NbB₂ (B site)", "note": "Its own record lists a doubt.", "r²SCAN": 9.59, "PBEsol": 9.5, "RPBE": 9.37, "optB86b-vdW": 9.37}, {"member": "MoP (P site)", "r²SCAN": 3.01, "PBEsol": 3.02, "RPBE": 2.89, "optB86b-vdW": 2.94}, {"member": "RuO₂ (O site)"}, {"member": "HfB₂ (B site)", "note": "Its own record lists a doubt.", "r²SCAN": 9.08, "PBEsol": 8.74, "RPBE": 8.79, "optB86b-vdW": 8.79}, {"member": "TaB₂ (B site)", "note": "Its own record lists a doubt.", "r²SCAN": 10.61, "PBEsol": 10.49, "RPBE": 10.2, "optB86b-vdW": 10.29}, {"member": "IrO₂ (O site)", "r²SCAN": 7.53, "PBEsol": 7.4, "RPBE": 6.58, "optB86b-vdW": 7.35}]}]}